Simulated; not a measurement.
{"formula": "TaO2", "space_group": "I4_1/a", "property": "lattice thermal conductivity", "of": {"temperature_K": 600}, "method": {"name": "the phonons' Boltzmann equation with three-phonon, four-phonon and isotope scattering, and wave-like tunnelling between branches, on forces from r²SCAN", "program": "The DFT code, phono3py 4.13 and FourPhonon 1.3, with our own scripts for the force constants", "known_error": "In our test of r²SCAN near 300 K on 44 crystals that are bonded in three dimensions, it lay typically 13% above single crystals' measured values and 50% above polycrystals', and one in ten was off by a factor of 2."}, "notes": ["The conductivity is a mean over directions, for the perfect lattice as it is at 0 K, whether or not that survives to this temperature.", "The force constants were fitted to the forces in 58 randomly displaced supercells, with Born charges found by perturbation theory with r²SCAN.", "The strongest bonds set the cubic forces' share, which says little of a loosely held atom.", "The carriers' medians are weighted by the heat that each mode carries, and that of the free path needn't be the product of the other two. These medians follow whichever modes still carry the heat, so more scattering can raise them.", "Branches are counted from the lowest at each wavevector.", "The phonons' mesh has 350 wavevectors, and a listed mode's share of the heat is that of all its equivalent wavevectors together. The modes nearest Γ also stand for the longer waves that the mesh misses, so their shares, and those of the lowest frequencies, depend on the mesh.", "Tunnelling between branches is in the conductivity, and is left out of the shares of the heat and of the medians.", "The grains' walls are taken to scatter every phonon. The values by axis within one grain have the bulk crystal's tunnelling.", "Wavevectors q are in the reciprocal axes of the conventional cell.", "The values leave out spin–orbit coupling."], "caution": "The crystal's structure or ground state is in some doubt; see the notes after the results.", "values": {"conductivity_W_per_m_K": 4.5, "conductivity_by_axis_W_per_m_K": {"a": 3.9, "b": 3.9, "c": 5.6}, "isotopically_pure_conductivity_W_per_m_K": 4.5, "conductivity_in_100_nm_grains_W_per_m_K": 3.5, "conductivity_by_axis_within_one_100_nm_grain_W_per_m_K": {"a": 3.1, "b": 3.1, "c": 4.4}, "frequency_below_which_heat_is_carried_in_100_nm_grains_cm-1": {"50%": 79, "90%": 262}, "percent_of_heat_by_the_lowest_three_branches_in_100_nm_grains": 50, "lattice_thermal_diffusivity_mm2_per_s": 1.4, "isochoric_heat_capacity_MJ_per_m3_K": 3.29, "heat_carriers": {"median_free_path_nm": 18, "median_speed_km_per_s": 2.7, "median_lifetime_ps": 5.7, "percent_of_heat_capacity_that_carries_half_the_heat": 0.84}, "frequency_below_which_heat_is_carried_cm-1": {"50%": 65, "90%": 229}, "percent_of_heat_by_frequency_cm-1": {"0 to 50": 33, "50 to 100": 37, "100 to 150": 11, "150 to 200": 7, "200 to 250": 4, "250 to 300": 2, "300 to 350": 3, "over 350": 3}, "percent_of_heat_by_branch": {"1": 29, "2": 15, "3": 17, "4": 5, "5": 6, "6": 2, "7 to 72": 26}, "modes_that_carry_the_most_heat": [{"branch": 1, "at": "q = (1/5, 0, 0)", "equivalent_wavevectors": 4, "frequency_cm-1": 22, "speed_km_per_s": 3.1, "lifetime_ps": 68, "percent_of_heat": 5.3}, {"branch": 3, "at": "q = (1/5, 0, 0)", "equivalent_wavevectors": 4, "frequency_cm-1": 39, "speed_km_per_s": 5.5, "lifetime_ps": 20, "percent_of_heat": 4.8}, {"branch": 3, "at": "q = (1/5, 0, 1/7)", "equivalent_wavevectors": 8, "frequency_cm-1": 65, "speed_km_per_s": 5.2, "lifetime_ps": 9.0, "percent_of_heat": 3.7}, {"branch": 1, "at": "q = (1/5, 0, 1/7)", "equivalent_wavevectors": 8, "frequency_cm-1": 32, "speed_km_per_s": 3.0, "lifetime_ps": 21, "percent_of_heat": 2.9}, {"branch": 3, "at": "q = (0, 0, 1/7)", "equivalent_wavevectors": 2, "frequency_cm-1": 53, "speed_km_per_s": 6.4, "lifetime_ps": 14, "percent_of_heat": 2.8}, {"branch": 1, "at": "q = (1/5, 1/5, 1/7)", "equivalent_wavevectors": 8, "frequency_cm-1": 34, "speed_km_per_s": 2.8, "lifetime_ps": 28, "percent_of_heat": 2.7}, {"branch": 2, "at": "q = (0, 0, 1/7)", "equivalent_wavevectors": 2, "frequency_cm-1": 26, "speed_km_per_s": 3.2, "lifetime_ps": 53, "percent_of_heat": 2.6}, {"branch": 1, "at": "q = (0, 0, 1/7)", "equivalent_wavevectors": 2, "frequency_cm-1": 26, "speed_km_per_s": 3.2, "lifetime_ps": 53, "percent_of_heat": 2.6}], "heat_capacity_weighted_anharmonic_linewidth_percent_of_frequency": 3.9, "cubic_forces_at_classical_thermal_displacements_percent_of_harmonic": 21, "four_phonon_percent_of_heat_carrying_phonons_scattering": 7, "tunnelling_percent_of_conductivity": 17}, "structure": {"origin_choice": 2, "cell": {"a": 9.696, "c": 5.95}, "sites": [["Ta", "16f", 0.0107, 0.0064, 0.2749], ["O", "16f", 0.102, 0.4019, 0.0077], ["O", "16f", 0.1099, 0.3844, 0.4852]], "relaxed_in": "r²SCAN", "starting_structure": "a guess, made by putting other elements into another crystal's structure, and relaxing or resizing it with learned potentials"}, "ground_state": {"method": "r²SCAN", "program": "dft", "energy_above_hull_meV_per_atom": 40, "magnetic_order": "none"}, "notes_on_the_results": {"notes": ["The conductivity would be 6% higher without four-phonon scattering, and 1% lower in the relaxation-time approximation.", "Our own correction for the longest sound waves, which phono3py's mesh samples poorly, gives 12% of the conductivity.", "Tunnelling isn't calculated again for the mean values without four-phonon scattering, with one isotope of each element and in grains, but is held at 0.76 W/(m K).", "By the fitted force constants, the lowest optical mode at Γ is 58 cm⁻¹, moving the atoms mostly perpendicular to c, with 94% of its kinetic energy on Ta; and the lowest mode of the waves that double the cell, at q = (1/2, 1/2, 0), is 48 cm⁻¹, moving the atoms mostly perpendicular to c, with 90% of its kinetic energy on Ta.", "A separate calculation of its harmonic spectrum, by frozen waves, found no imaginary mode at its own wavevectors.", "The remaining notes are on the crystal's structure and ground state.", "In r²SCAN, a gap as narrow as this crystal's is often half the real one, or less."]}, "run_times": {"this_property": ["Drawing of randomly displaced supercells: 2 s on 4 vCPUs (Intel Xeon).", "r²SCAN single point, 62 runs: from 38 s (72 atoms, 3×3×3 k-mesh) to 2.8 min (120 atoms, 3×3×3 k-mesh) on 16 vCPUs (AMD EPYC), summing to 90 min.", "r²SCAN DFPT permittivity and Born charges with their ground state (24 atoms, 160 k-points, further k-points of its own for the field's response): 60 s on 16 vCPUs (AMD EPYC).", "phono3py and FourPhonon, phonon Boltzmann transport with three-phonon scattering and randomly sampled four-phonon processes, after a fit of force constants to given forces (24 atoms, 350 three-phonon q-points): 5.2 min on 16 vCPUs (AMD EPYC).", "Together these used 26 vCPU-hours."]}}